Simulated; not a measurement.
{"formula": "Ba5Ru2O10", "space_group": "C222_1", "property": "magnetic ground state among collinear orders", "method": {"name": "r²SCAN", "program": "dft", "known_error": "On insulators without a U in our tests, it told rightly whether a magnet has a net moment or is an antiferromagnet in 124 of 135, missed measured ordered moments by 0.4 μB on average, and gave an order to 9 of 22 that really have none. Its competing phases and elements may have used one too. Put on one zero, their energies agreed within 0.13 meV per atom in nine of ten, but about one magnetic run in fifty ended in another state."}, "notes": ["The moments are spins alone, and a site's is that within a sphere whose radius is about 0.4 of its atom's shortest bond. That holds only a third to three quarters of a 4d or 5d ion's spin.", "A label such as O5 counts that element's sites, in the structure's order."], "caution": "Some of these results are doubtful; see the notes after them.", "structure": {"cell": {"a": 5.976, "b": 10.368, "c": 17.887}, "sites": [["Ba", "4b", 0, 0.1651, 0.25], ["Ba", "8c", 0.0038, 0.4985, 0.1346], ["Ba", "8c", 0.0288, 0.1625, 0.4851], ["Ru", "8c", 0.0028, 0.168, 0.8262], ["O", "4a", 0.6194, 0, 0], ["O", "4b", 0, 0.6843, 0.25], ["O", "8c", 0.0171, 0.0131, 0.8817], ["O", "8c", 0.2216, 0.095, 0.748], ["O", "8c", 0.2242, 0.2465, 0.6156], ["O", "8c", 0.2386, 0.2429, 0.8817]], "relaxed_in": "r²SCAN", "starting_structure": "a guess, made by putting other elements into another crystal's structure, and relaxing or resizing it with learned potentials"}, "values": {"magnetic_order": "antiferromagnetic", "kind_of_order_is_decided_in_this_method": true, "net_moment_μB_per_formula_unit": 0.0, "site_moments_μB": {"Ru": [1.43, -1.43], "O5": [0.2, -0.2], "O6": [0.18, -0.18], "O3": [0.2, -0.2]}, "list_of_orders_from_another_structure_or_filling": [{"order": "spins opposed in all of the Ru–Ru pairs at 2.48 Å, none at 5.98 Å, all at 6.02 Å and 1/3 at 7.20 Å", "energy_meV_per_magnetic_atom": -109}, {"order": "the ground state's order (spins opposed in all of the Ru–Ru pairs at 2.48 Å, all at 5.98 Å, half at 6.02 Å and 2/3 at 7.20 Å)", "energy_meV_per_magnetic_atom": -109}, {"order": "spins opposed in all of the Ru–Ru pairs at 2.48 Å, all at 5.98 Å, half at 6.02 Å and 1/3 at 7.20 Å", "energy_meV_per_magnetic_atom": -108}, {"order": "spins opposed in all of the Ru–Ru pairs at 2.48 Å, none at 5.98 Å, all at 6.02 Å and 2/3 at 7.20 Å", "energy_meV_per_magnetic_atom": -108}, {"order": "parallel spins (1.0 μB on Ru)", "energy_meV_per_magnetic_atom": 0}]}, "ground_state": {"method": "r²SCAN", "program": "dft", "energy_above_hull_meV_per_atom": 0}, "notes_on_the_results": {"notes": ["By their coarse meshes of k-points, the list's energies can be several meV off.", "The crystal's relaxation began in space group Cmc2_1 with 34 atoms in the primitive cell, and didn't keep that symmetry.", "Spins are opposed in all of the Ru–Ru pairs at 2.73 Å.", "This is the lowest state found from 14 collinear starts. The list's distances and energies, per Ru, are from rougher runs with fewer k-points, on the structure to which parallel spins first relaxed. With the two compared states relaxed and with the full k-points, this state lies 42 meV per Ru below parallel spins. The order that is lowest in the list has no final run to set against this one, so the pattern of the opposed spins is in doubt. The list leaves out further states, from −102 up.", "Parallel spins gain 195 meV per Ru by a distortion that changes the crystal's symmetry, to which an opposed order led, and the comparison allows for that.", "The list is from before parallel spins gained 195 meV per Ru, so its differences hold much of that gain, and aren't couplings of the spins.", "Without a U, the gap in r²SCAN of a compound with moments on an open d shell can be several times too narrow.", "The ground state leaves out spin–orbit coupling, which is strong on Ru, and can change or remove the moments, and with them the order and any gap."]}}